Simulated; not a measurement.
{"material": "P2/c GdTaO₄(001) on Pnma YScO₃(100)", "family": "junctions of semiconductors and insulators", "design": {"substrate": "YScO3", "film": "GdTaO4", "fit": 1}, "method": "One abrupt interface between two stoichiometric slabs in vacuum, at 0 K, with the film strained to the substrate. Indices are on the axes of each space group's standard setting. Each crystal was relaxed beforehand in r²SCAN+rVV10 in VASP. The learned potential PET-MAD ranked its faces and endings, and with D3 chose the arrangement, and but for magnetic metals and some other magnets set the film's thinning and inner displacements and each slab's far face, which DFT holds as they are. r²SCAN+rVV10 in our DFT code (PAW, 480 eV, dipole correction) relaxed up to 6 Å on each side of the interface, and the same atoms of each slab alone, for up to three pairs of endings. The values are those of the pair with the highest work of separation less the cost of its two cuts, which is the potential's less what the bare slabs gain in DFT. Band edges are those of the unstrained bulk crystals in HSE06, plus any spin–orbit shift from r²SCAN in VASP, lined up by the atoms' potentials in each slab's middle, and followed to the interface along any field there.", "check_against_measurements": {"summary": "The valence offsets were compared with published measurements on 103 pairs, whatever face was measured, and the conduction offsets on 40, many of them derived from measured gaps. They were 0.91 and 0.93 eV off (root mean square). Half of the valence offsets were within 0.38 eV, but 19 missed by over 1 eV, and the worst by 3.9 eV. Sorted afterwards, those with a face that is said to be made neutral by a partly filled plane, or with a warning of a field, did no better than predicting no change, and those with a gap of over 6 eV were about 1.2 eV off. The work and the dipole are unchecked. About a fifth of the library was added after this comparison: most of its magnets, ordered alloys and semimetals, every crystal of over 24 atoms, and those with Pr, Nd or a noble gas.", "properties": {"valence offset": {"bar": "missed, with a mean error in a change of 0.92 eV, against a bar of 0.35 and 1.76 for predicting no change", "least_change_taken_as_resolved": "0.95 eV"}, "conduction offset": {"bar": "missed, with a mean error in a change of 0.70 eV, against a bar of 0.35 and 1.42 for predicting no change", "least_change_taken_as_resolved": "0.95 eV"}}}, "known_limit": "Where our DFT code holds a lanthanide's 4f shell in the core, it uses pslibrary's PAW files with an added f projector. That projector was set by agreement with VASP, so a repeat in VASP isn't wholly independent.", "warnings": ["The 4f electrons of Gd are held in the core, as for a trivalent atom, by pslibrary's PAW files with an added f projector that was set by agreement with VASP.", "Nothing tests how far the two crystals would react in time, or whether this interface could be grown. Other faces, endings or oxygen contents can give very different values."], "caution": "Some of these results are doubtful; see the notes after them.", "substrate": {"formula": "YScO3", "space_group": "Pnma", "lattice_lengths_A": [5.715, 7.888, 5.417], "face": "(100)", "cells_in_the_ending": 1, "outer_planes_before_relaxing": "O₂, YO at 0.8 Å, Sc₂ at 1.1 Å, YO at 1.4 Å", "on_the_relaxed_bare_face": "each element's outermost atom lies at a depth of 0.0 Å for O, 0.7 Å for Y and 0.9 Å for Sc", "hse06_gap_eV": 6.3, "r2scan_rvv10_gap_without_spin_orbit_coupling_eV": 5.03, "spin_orbit_coupling_included": true, "bare_ionisation_energy_eV": 7.09, "bare_electron_affinity_eV": 0.79}, "film": {"formula": "GdTaO4", "space_group": "P2/c", "lattice_lengths_A": [5.141, 5.462, 5.326], "face": "(001)", "cells_in_the_ending": 1, "outer_planes_before_relaxing": "O, O at 0.5 Å, GdTa at 1.3 Å, O at 2.1 Å (the cut goes through a plane of O₂, and leaves it partly filled, with O)", "on_the_relaxed_bare_face": "each element's outermost atom lies at a depth of 0.0 Å for O, 1.1 Å for Ta and 1.1 Å for Gd", "note": "The lattice lengths are the unstrained crystal's, and the bare levels the strained film's.", "hse06_gap_eV": 5.6, "r2scan_rvv10_gap_without_spin_orbit_coupling_eV": 4.54, "spin_orbit_coupling_included": true, "bare_ionisation_energy_eV": 8.67, "bare_electron_affinity_eV": 3.07}, "fit": "3 cells of GdTaO₄(001) on 2 of YScO₃(100), with [010] along [001], in 85.5 Å² and 266 atoms; the film is strained by +2.3% and −0.8% in the plane and −0.4% along its normal", "values": {"valence_offset_eV": -0.77, "conduction_offset_eV": -1.47, "work_of_separation_J_per_m2": 1.8, "shortest_distance_across_A": 2.15, "interface_dipole_eV": 0.81, "alignment": "staggered (type II), with the lower conduction edge in GdTaO₄ and the higher valence edge in YScO₃"}, "standard_errors": {}, "definitions": {"valence_offset_eV": "The film's valence edge less the substrate's.", "conduction_offset_eV": "The film's conduction edge less the substrate's.", "work_of_separation_J_per_m2": "The energy to part the interface into two relaxed slabs, with the film still strained.", "shortest_distance_across_A": "The shortest distance between an atom of the substrate and one of the film.", "interface_dipole_eV": "How far joining raises the film's levels against the substrate's, from where a common vacuum level puts them."}, "search": ["the learned potential PET-MAD, with D3's dispersion, relaxed 32 placings, and has a work of separation of 1.90 J/m² for this one", "YScO₃ ends, before relaxing and in one cell of its face, in O₂, YO at 0.8 Å, Sc₂ at 1.1 Å, YO at 1.4 Å", "GdTaO₄ ends, before relaxing and in one cell of its face, in O, O at 0.5 Å, GdTa at 1.3 Å, O at 2.1 Å (the cut goes through a plane of O₂, and leaves it partly filled, with O)", "the potential has no spin, and was given Y in place of Gd"], "other_endings": [], "bonding": "shortest distance across 2.15 Å (O–Sc, the film's atom first); contacts within 1.17 times their covalent radii and 0.7 Å of both atoms' shortest: O–Sc 4.7 per nm² at 2.15–2.21 Å, Gd–O 5.9 per nm² at 2.19–2.61 Å, O–Y 3.5 per nm² at 2.22–2.39 Å", "structure": {"cell_A": [[5.417, 0.0, 0.0], [0.0, 15.777, 0.0], [0.0, 0.0, 51.2]], "symbols": "O O Y O Sc Sc O Y O O O O Y O Sc Sc O Y O O O O Y O Sc Sc O Y O O O O Y O Sc Sc O Y O O O O Y O Sc Sc O Y O O O O Y O Sc Sc O Y O O O O Y O Sc Sc O Y O O O O Y O Sc Sc O Y O O O O Y O Sc Sc O Y O O O O Y O Sc Sc O Y O O O O Y O Sc Sc O Y O O O O Y O Sc Sc O Y O O O O Y O Sc Sc O Y O O O O Y O Sc Sc O Y O O O O Gd Ta O O O O Gd Ta O O O O Gd Ta O O O O Gd Ta O O O O Gd Ta O O O O Gd Ta O O O O Gd Ta O O O O Gd Ta O O O O Gd Ta O O O O Gd Ta O O O O Gd Ta O O O O Gd Ta O O O O Gd Ta O O O O Gd Ta O O O O Gd Ta O O O O Gd Ta O O O O Gd Ta O O O O Gd Ta O O O O Gd Ta O O O O Gd Ta O O O O Gd Ta O O", "substrate_atoms": 140, "positions_from_the_learned_potential_A": [[3.43, 3.81, 6.71], [3.43, 0.14, 6.71], [2.8, 5.92, 7.38], [0.57, 1.97, 7.16], [5.25, 0.12, 7.56], [5.25, 3.83, 7.56], [4.91, 5.92, 7.72], [2.65, 1.98, 7.72], [1.57, 4.49, 8.66], [1.57, 7.35, 8.66], [4.4, 3.44, 9.31], [4.4, 0.51, 9.31], [0.15, 5.92, 9.98], [1.99, 1.97, 9.99], [2.67, 0.02, 10.35], [2.67, 3.92, 10.35], [3.39, 5.92, 10.6], [5.3, 1.97, 10.74], [1.04, 4.48, 11.49], [1.05, 7.35, 11.49], [3.73, 3.41, 12.1], [3.73, 0.53, 12.1], [2.61, 5.92, 12.84], [0.7, 1.97, 12.88], [0.0, 0.0, 13.21], [0.0, 3.94, 13.21], [4.71, 5.92, 13.53], [2.81, 1.97, 13.57], [1.68, 4.48, 14.31], [1.68, 7.36, 14.31], [4.39, 3.41, 14.96], [4.39, 0.53, 14.96], [0.1, 5.92, 15.7], [2.01, 1.97, 15.74], [2.71, 0.0, 16.06], [2.71, 3.94, 16.06], [3.41, 5.92, 16.39], [5.31, 1.97, 16.43], [1.03, 4.48, 17.17], [1.03, 7.36, 17.17], [3.73, 3.41, 17.82], [3.73, 0.53, 17.82], [2.61, 5.92, 18.56], [0.7, 1.97, 18.6], [0.0, 0.0, 18.92], [0.0, 3.94, 18.92], [4.71, 5.92, 19.25], [2.81, 1.97, 19.29], [1.68, 4.48, 20.02], [1.68, 7.36, 20.02], [4.39, 3.42, 20.67], [4.38, 0.56, 20.64], [0.11, 5.92, 21.44], [2.05, 1.98, 21.54], [2.73, 15.76, 21.76], [2.74, 4.0, 21.8], [3.42, 5.94, 22.21], [5.31, 1.97, 22.16], [1.06, 4.46, 22.89], [0.98, 7.45, 22.81], [3.85, 3.41, 23.51], [3.8, 0.45, 23.49], [2.73, 5.9, 24.56], [0.56, 1.89, 24.39], [0.07, 15.62, 24.6], [0.11, 4.02, 24.66], [4.89, 5.98, 24.91], [2.69, 1.96, 24.72], [1.9, 3.94, 25.6], [1.94, 7.86, 25.47], [3.43, 11.7, 6.71], [3.43, 8.03, 6.71], [2.8, 13.81, 7.38], [0.57, 9.86, 7.16], [5.25, 8.0, 7.56], [5.25, 11.72, 7.56], [4.91, 13.81, 7.72], [2.65, 9.86, 7.72], [1.57, 12.38, 8.66], [1.57, 15.23, 8.66], [4.4, 11.32, 9.31], [4.4, 8.39, 9.31], [0.15, 13.81, 9.98], [1.99, 9.86, 9.99], [2.67, 7.91, 10.35], [2.67, 11.81, 10.35], [3.39, 13.81, 10.6], [5.3, 9.86, 10.74], [1.04, 12.37, 11.49], [1.05, 15.24, 11.49], [3.73, 11.3, 12.1], [3.73, 8.42, 12.1], [2.61, 13.8, 12.84], [0.7, 9.86, 12.88], [0.0, 7.89, 13.21], [0.0, 11.83, 13.21], [4.71, 13.8, 13.53], [2.81, 9.86, 13.57], [1.68, 12.36, 14.31], [1.68, 15.24, 14.31], [4.39, 11.3, 14.96], [4.39, 8.42, 14.96], [0.1, 13.8, 15.7], [2.01, 9.86, 15.74], [2.71, 7.89, 16.06], [2.71, 11.83, 16.06], [3.41, 13.8, 16.39], [5.31, 9.86, 16.43], [1.03, 12.36, 17.17], [1.03, 15.24, 17.17], [3.73, 11.3, 17.82], [3.73, 8.42, 17.82], [2.61, 13.8, 18.56], [0.7, 9.86, 18.6], [0.0, 7.89, 18.92], [0.0, 11.83, 18.92], [4.71, 13.8, 19.25], [2.81, 9.86, 19.29], [1.68, 12.36, 20.02], [1.68, 15.24, 20.02], [4.38, 11.29, 20.63], [4.36, 8.41, 20.63], [0.13, 13.8, 21.4], [2.03, 9.87, 21.45], [2.72, 7.87, 21.81], [2.71, 11.83, 21.72], [3.42, 13.8, 22.02], [5.31, 9.84, 22.08], [1.03, 12.37, 22.85], [1.03, 15.26, 22.82], [3.7, 11.41, 23.46], [3.81, 8.53, 23.48], [2.7, 13.65, 24.19], [0.62, 9.94, 24.2], [0.07, 7.93, 24.6], [5.39, 11.85, 24.61], [4.74, 13.74, 25.02], [2.68, 9.94, 24.78], [1.63, 12.23, 25.71], [1.84, 15.08, 25.53], [5.21, 13.1, 44.49], [2.84, 0.55, 44.28], [1.24, 14.8, 43.38], [4.03, 1.68, 43.43], [2.89, 13.54, 42.71], [4.99, 0.33, 42.35], [0.08, 13.34, 41.9], [2.11, 0.24, 41.61], [3.81, 14.57, 40.82], [0.9, 1.45, 40.81], [2.13, 13.14, 40.03], [0.11, 0.06, 39.6], [4.95, 12.97, 39.41], [2.94, 15.68, 38.98], [1.25, 14.27, 38.2], [4.17, 1.08, 38.21], [3.02, 12.86, 37.44], [4.86, 15.53, 36.92], [0.19, 2.14, 36.84], [2.03, 15.33, 36.33], [3.8, 13.92, 35.57], [0.87, 0.82, 35.55], [2.11, 1.99, 34.78], [0.12, 15.22, 34.29], [4.93, 1.82, 34.2], [2.94, 15.05, 33.71], [1.25, 13.64, 32.93], [4.17, 0.44, 32.94], [3.02, 1.71, 32.17], [4.89, 14.9, 31.67], [0.22, 1.5, 31.58], [2.06, 14.69, 31.02], [3.77, 13.23, 30.2], [0.84, 0.12, 30.3], [2.18, 1.19, 29.41], [5.33, 14.69, 29.09], [4.91, 1.44, 29.03], [2.82, 14.44, 28.26], [0.98, 13.84, 27.09], [3.73, 0.3, 27.96], [2.76, 1.5, 26.89], [5.03, 0.06, 26.67], [5.21, 2.58, 44.49], [2.84, 5.81, 44.28], [1.24, 4.28, 43.38], [4.03, 6.93, 43.43], [2.89, 3.03, 42.71], [4.99, 5.59, 42.35], [0.08, 2.82, 41.9], [2.11, 5.49, 41.61], [3.81, 4.05, 40.82], [0.9, 6.71, 40.81], [2.13, 2.62, 40.03], [0.11, 5.32, 39.6], [4.95, 2.46, 39.41], [2.94, 5.16, 38.98], [1.25, 3.75, 38.2], [4.17, 6.33, 38.21], [3.02, 2.34, 37.44], [4.86, 5.02, 36.92], [0.19, 7.4, 36.84], [2.03, 4.81, 36.33], [3.8, 3.4, 35.57], [0.87, 6.08, 35.55], [2.11, 7.25, 34.78], [0.12, 4.7, 34.29], [4.93, 7.08, 34.2], [2.94, 4.53, 33.71], [1.25, 3.12, 32.93], [4.17, 5.7, 32.94], [3.02, 6.97, 32.17], [4.94, 4.39, 31.72], [0.17, 6.79, 31.51], [2.11, 4.26, 31.18], [3.83, 2.83, 30.45], [0.95, 5.46, 30.33], [2.25, 6.58, 29.55], [0.08, 4.07, 29.24], [5.09, 6.44, 28.77], [2.82, 3.88, 28.69], [1.15, 2.74, 27.73], [4.04, 5.02, 27.86], [2.86, 6.06, 26.94], [4.83, 3.8, 26.69], [5.21, 7.84, 44.49], [2.84, 11.06, 44.28], [1.24, 9.54, 43.38], [4.03, 12.19, 43.43], [2.89, 8.29, 42.71], [4.99, 10.85, 42.35], [0.08, 8.08, 41.9], [2.11, 10.75, 41.61], [3.81, 9.31, 40.82], [0.9, 11.97, 40.81], [2.13, 7.88, 40.03], [0.11, 10.58, 39.6], [4.95, 7.71, 39.41], [2.94, 10.42, 38.98], [1.25, 9.01, 38.2], [4.17, 11.59, 38.21], [3.02, 7.6, 37.44], [4.86, 10.27, 36.92], [0.19, 12.66, 36.84], [2.03, 10.07, 36.33], [3.8, 8.66, 35.57], [0.87, 11.34, 35.55], [2.11, 12.51, 34.78], [0.12, 9.96, 34.29], [4.93, 12.34, 34.2], [2.94, 9.79, 33.71], [1.25, 8.38, 32.93], [4.17, 10.96, 32.94], [3.02, 12.23, 32.17], [4.92, 9.63, 31.7], [0.19, 12.05, 31.54], [2.12, 9.46, 31.08], [3.84, 8.08, 30.37], [0.96, 10.76, 30.28], [2.17, 11.84, 29.46], [0.25, 9.21, 29.12], [4.94, 11.59, 28.91], [2.94, 9.17, 28.36], [1.41, 7.66, 27.66], [4.43, 10.07, 27.75], [4.1, 11.08, 26.22], [5.1, 8.67, 26.63]], "relaxed_positions_A": [[3.43, 3.81, 6.71], [3.43, 0.14, 6.71], [2.8, 5.92, 7.38], [0.57, 1.97, 7.16], [5.25, 0.12, 7.56], [5.25, 3.83, 7.56], [4.91, 5.92, 7.72], [2.65, 1.98, 7.72], [1.57, 4.49, 8.66], [1.57, 7.35, 8.66], [4.4, 3.44, 9.31], [4.4, 0.51, 9.31], [0.15, 5.92, 9.98], [1.99, 1.97, 9.99], [2.67, 0.02, 10.35], [2.67, 3.92, 10.35], [3.39, 5.92, 10.6], [5.3, 1.97, 10.74], [1.04, 4.48, 11.49], [1.05, 7.35, 11.49], [3.73, 3.41, 12.1], [3.73, 0.53, 12.1], [2.61, 5.92, 12.84], [0.7, 1.97, 12.88], [0.0, 0.0, 13.21], [0.0, 3.94, 13.21], [4.71, 5.92, 13.53], [2.81, 1.97, 13.57], [1.68, 4.48, 14.31], [1.68, 7.36, 14.31], [4.39, 3.41, 14.96], [4.39, 0.53, 14.96], [0.1, 5.92, 15.7], [2.01, 1.97, 15.74], [2.71, 0.0, 16.06], [2.71, 3.94, 16.06], [3.41, 5.92, 16.39], [5.31, 1.97, 16.43], [1.03, 4.48, 17.17], [1.03, 7.36, 17.17], [3.73, 3.41, 17.82], [3.73, 0.53, 17.82], [2.61, 5.92, 18.56], [0.7, 1.97, 18.6], [0.0, 0.0, 18.92], [0.0, 3.94, 18.92], [4.71, 5.92, 19.25], [2.81, 1.97, 19.29], [1.68, 4.48, 20.02], [1.68, 7.36, 20.02], [4.4, 3.43, 20.68], [4.38, 0.56, 20.65], [0.11, 5.93, 21.43], [2.05, 1.99, 21.57], [2.73, 15.75, 21.76], [2.75, 4.0, 21.8], [3.43, 5.94, 22.22], [5.3, 1.96, 22.17], [1.08, 4.49, 22.92], [0.97, 7.45, 22.81], [3.86, 3.42, 23.51], [3.81, 0.44, 23.5], [2.71, 5.89, 24.55], [0.54, 1.89, 24.43], [0.07, 15.62, 24.61], [0.1, 4.03, 24.65], [4.89, 5.99, 24.93], [2.69, 1.97, 24.71], [1.89, 3.92, 25.62], [1.93, 7.86, 25.46], [3.43, 11.7, 6.71], [3.43, 8.03, 6.71], [2.8, 13.81, 7.38], [0.57, 9.86, 7.16], [5.25, 8.0, 7.56], [5.25, 11.72, 7.56], [4.91, 13.81, 7.72], [2.65, 9.86, 7.72], [1.57, 12.38, 8.66], [1.57, 15.23, 8.66], [4.4, 11.32, 9.31], [4.4, 8.39, 9.31], [0.15, 13.81, 9.98], [1.99, 9.86, 9.99], [2.67, 7.91, 10.35], [2.67, 11.81, 10.35], [3.39, 13.81, 10.6], [5.3, 9.86, 10.74], [1.04, 12.37, 11.49], [1.05, 15.24, 11.49], [3.73, 11.3, 12.1], [3.73, 8.42, 12.1], [2.61, 13.8, 12.84], [0.7, 9.86, 12.88], [0.0, 7.89, 13.21], [0.0, 11.83, 13.21], [4.71, 13.8, 13.53], [2.81, 9.86, 13.57], [1.68, 12.36, 14.31], [1.68, 15.24, 14.31], [4.39, 11.3, 14.96], [4.39, 8.42, 14.96], [0.1, 13.8, 15.7], [2.01, 9.86, 15.74], [2.71, 7.89, 16.06], [2.71, 11.83, 16.06], [3.41, 13.8, 16.39], [5.31, 9.86, 16.43], [1.03, 12.36, 17.17], [1.03, 15.24, 17.17], [3.73, 11.3, 17.82], [3.73, 8.42, 17.82], [2.61, 13.8, 18.56], [0.7, 9.86, 18.6], [0.0, 7.89, 18.92], [0.0, 11.83, 18.92], [4.71, 13.8, 19.25], [2.81, 9.86, 19.29], [1.68, 12.36, 20.02], [1.68, 15.24, 20.02], [4.38, 11.29, 20.63], [4.36, 8.4, 20.64], [0.13, 13.81, 21.39], [2.03, 9.87, 21.46], [2.72, 7.87, 21.81], [2.7, 11.83, 21.72], [3.43, 13.8, 22.03], [5.31, 9.84, 22.08], [1.02, 12.37, 22.85], [1.03, 15.26, 22.83], [3.69, 11.42, 23.48], [3.8, 8.54, 23.48], [2.71, 13.64, 24.2], [0.61, 9.94, 24.2], [0.06, 7.93, 24.59], [5.4, 11.85, 24.6], [4.75, 13.74, 25.05], [2.67, 9.95, 24.81], [1.64, 12.19, 25.7], [1.84, 15.06, 25.55], [5.2, 13.1, 44.54], [2.82, 0.55, 44.33], [1.23, 14.79, 43.43], [4.01, 1.67, 43.48], [2.88, 13.54, 42.76], [4.98, 0.33, 42.4], [0.07, 13.34, 41.95], [2.1, 0.24, 41.65], [3.8, 14.57, 40.87], [0.88, 1.45, 40.86], [2.12, 13.13, 40.08], [0.1, 0.06, 39.65], [4.94, 12.97, 39.45], [2.93, 15.68, 39.03], [1.24, 14.27, 38.25], [4.16, 1.07, 38.26], [3.01, 12.86, 37.49], [4.84, 15.53, 36.97], [0.18, 2.14, 36.89], [2.02, 15.33, 36.38], [3.79, 13.92, 35.61], [0.86, 0.82, 35.6], [2.1, 1.99, 34.83], [0.11, 15.21, 34.34], [4.92, 1.82, 34.25], [2.93, 15.05, 33.76], [1.24, 13.64, 32.98], [4.16, 0.44, 32.99], [3.01, 1.71, 32.22], [4.87, 14.9, 31.73], [0.2, 1.49, 31.62], [2.05, 14.7, 31.07], [3.76, 13.23, 30.22], [0.82, 0.12, 30.33], [2.17, 1.16, 29.41], [5.34, 14.68, 29.14], [4.9, 1.41, 29.05], [2.84, 14.42, 28.28], [0.95, 13.8, 27.1], [3.73, 0.28, 27.96], [2.8, 1.49, 26.88], [5.06, 0.05, 26.7], [5.2, 2.58, 44.54], [2.82, 5.8, 44.33], [1.23, 4.28, 43.43], [4.01, 6.93, 43.48], [2.88, 3.03, 42.76], [4.98, 5.59, 42.4], [0.07, 2.82, 41.95], [2.1, 5.49, 41.65], [3.8, 4.05, 40.87], [0.88, 6.71, 40.86], [2.12, 2.62, 40.08], [0.1, 5.32, 39.65], [4.94, 2.45, 39.45], [2.93, 5.16, 39.03], [1.24, 3.75, 38.25], [4.16, 6.33, 38.26], [3.01, 2.34, 37.49], [4.84, 5.01, 36.97], [0.18, 7.4, 36.89], [2.02, 4.81, 36.38], [3.79, 3.4, 35.61], [0.86, 6.08, 35.6], [2.1, 7.25, 34.83], [0.11, 4.7, 34.34], [4.92, 7.08, 34.25], [2.93, 4.53, 33.76], [1.24, 3.12, 32.98], [4.16, 5.7, 32.99], [3.01, 6.97, 32.22], [4.91, 4.38, 31.77], [0.15, 6.77, 31.56], [2.08, 4.27, 31.21], [3.81, 2.82, 30.46], [0.91, 5.44, 30.35], [2.22, 6.54, 29.56], [0.05, 4.05, 29.25], [5.03, 6.44, 28.82], [2.78, 3.87, 28.69], [1.12, 2.7, 27.68], [4.0, 5.01, 27.87], [2.84, 6.05, 26.93], [4.79, 3.81, 26.68], [5.2, 7.84, 44.54], [2.82, 11.06, 44.33], [1.23, 9.54, 43.43], [4.01, 12.19, 43.48], [2.88, 8.28, 42.76], [4.98, 10.84, 42.4], [0.07, 8.08, 41.95], [2.1, 10.75, 41.65], [3.8, 9.31, 40.87], [0.88, 11.97, 40.86], [2.12, 7.88, 40.08], [0.1, 10.58, 39.65], [4.94, 7.71, 39.45], [2.93, 10.42, 39.03], [1.24, 9.01, 38.25], [4.16, 11.59, 38.26], [3.01, 7.6, 37.49], [4.84, 10.27, 36.97], [0.18, 12.66, 36.89], [2.02, 10.07, 36.38], [3.79, 8.66, 35.61], [0.86, 11.34, 35.6], [2.1, 12.51, 34.83], [0.11, 9.96, 34.34], [4.92, 12.34, 34.25], [2.93, 9.79, 33.76], [1.24, 8.38, 32.98], [4.16, 10.96, 32.99], [3.01, 12.23, 32.22], [4.89, 9.63, 31.75], [0.18, 12.03, 31.58], [2.09, 9.47, 31.1], [3.83, 8.07, 30.38], [0.93, 10.75, 30.3], [2.15, 11.82, 29.47], [0.22, 9.22, 29.15], [4.93, 11.59, 28.94], [2.91, 9.18, 28.35], [1.38, 7.65, 27.66], [4.41, 10.08, 27.75], [4.12, 11.11, 26.24], [5.07, 8.69, 26.63]], "largest_force_eV_per_A": 0.008}, "notes_on_the_results": {"warnings": ["GdTaO₄'s bare levels, and so the dipole, are those of its partly filled plane, and may be far from a real surface's. So may the line-up, where the crystals hardly bond.", "The joined cell has rearranged, moving an atom of O in GdTaO₄ by 1.6 Å, and another search could end elsewhere.", "The crystals have begun to react or mix, and the values include that. These atoms have lost at least half of their shortest bonds to their own crystal, and are bonded to the other: 1 Gd of GdTaO₄ (from O to O).", "Alone, the slab of GdTaO₄ has rearranged, moving an atom of O by 2.0 Å. Its bare levels are that slab's, and the work is measured against it."]}, "run_times": ["structure search with the learned potential PET-MAD and D3 (266 atoms): 563 s on 16 vCPUs (Intel Xeon).", "r²SCAN+rVV10 potentials and edges of a bulk crystal in our DFT code (20 atoms): 13 s on 16 vCPUs (AMD EPYC).", "HSE06 band edges of a bulk crystal in our DFT code (20 atoms): 14 s on 60 vCPUs (AMD EPYC).", "r²SCAN+rVV10 potentials and edges of a bulk crystal in our DFT code (12 atoms): 5 s on 16 vCPUs (AMD EPYC).", "HSE06 band edges of a bulk crystal in our DFT code (12 atoms): 31 s on 16 vCPUs (AMD EPYC).", "r²SCAN+rVV10 relaxation of a slab in our DFT code, 3 runs (126 to 266 atoms): 909 to 9,819 s each on 16 vCPUs (Intel Xeon).", "r²SCAN+rVV10 single point of a slab in our DFT code, 2 runs (126 to 266 atoms): 385 to 3,203 s each on 16 vCPUs (Intel Xeon).", "r²SCAN+rVV10 relaxation of a slab in our DFT code (140 atoms): 241 s on 16 vCPUs (Intel Xeon).", "r²SCAN+rVV10 single point of a slab in our DFT code (140 atoms): 120 s on 16 vCPUs (Intel Xeon)."]}